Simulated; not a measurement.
{"formula": "Y3ScS6", "space_group": "P2_1/m", "property": "lattice thermal conductivity", "of": {"temperature_K": 600}, "method": {"name": "the phonons' Boltzmann equation with three-phonon, four-phonon and isotope scattering, and wave-like tunnelling between branches, on forces from r²SCAN", "program": "The DFT code, phono3py 4.13 and FourPhonon 1.3, with our own scripts for the force constants", "known_error": "In our test of r²SCAN near 300 K on 44 crystals that are bonded in three dimensions, it lay typically 13% above single crystals' measured values and 50% above polycrystals', and one in ten was off by a factor of 2."}, "notes": ["Y and Sc are ordered here on sites with like surroundings, over which a real sample may mix them at random. The conductivity is the ordered model's. Scattering by disorder is left out, so the disordered alloy's may be several times lower, above all where it mixes unlike masses.", "The conductivity is a mean over directions, for the perfect lattice as it is at 0 K, whether or not that survives to this temperature.", "The force constants were fitted to the forces in 70 randomly displaced supercells, with Born charges found by perturbation theory with r²SCAN.", "The strongest bonds set the cubic forces' share, which says little of a loosely held atom.", "The carriers' medians are weighted by the heat that each mode carries, and that of the free path needn't be the product of the other two. These medians follow whichever modes still carry the heat, so more scattering can raise them.", "Branches are counted from the lowest at each wavevector.", "The phonons' mesh has 325 wavevectors, and a listed mode's share of the heat is that of all its equivalent wavevectors together. The modes nearest Γ also stand for the longer waves that the mesh misses, so their shares, and those of the lowest frequencies, depend on the mesh.", "Tunnelling between branches is in the conductivity, and is left out of the shares of the heat and of the medians.", "An element's sites are numbered in the order in which the structure lists them.", "Wavevectors q are in the reciprocal axes of the conventional cell.", "The remaining notes are on the crystal's structure and ground state.", "The gap in r²SCAN is typically 20 to 30% too narrow, by our tests."], "values": {"conductivity_W_per_m_K": 1.8, "conductivity_by_axis_W_per_m_K": {"a": 1.6, "b": 2.3, "c": 1.6}, "isotopically_pure_conductivity_W_per_m_K": 1.8, "conductivity_in_100_nm_grains_W_per_m_K": 1.5, "conductivity_by_axis_within_one_100_nm_grain_W_per_m_K": {"a": 1.3, "b": 2.0, "c": 1.3}, "frequency_below_which_heat_is_carried_in_100_nm_grains_cm-1": {"50%": 62, "90%": 155}, "percent_of_heat_by_the_lowest_three_branches_in_100_nm_grains": 56, "lattice_thermal_diffusivity_mm2_per_s": 1.0, "isochoric_heat_capacity_MJ_per_m3_K": 1.82, "heat_carriers": {"median_free_path_nm": 14, "median_speed_km_per_s": 2.9, "median_lifetime_ps": 4.8, "percent_of_heat_capacity_that_carries_half_the_heat": 0.72}, "frequency_below_which_heat_is_carried_cm-1": {"50%": 53, "90%": 141}, "percent_of_heat_by_frequency_cm-1": {"0 to 25": 10, "25 to 50": 35, "50 to 75": 22, "75 to 100": 11, "100 to 125": 8, "125 to 150": 6, "150 to 175": 2, "175 to 200": 1, "200 to 225": 1, "over 225": 4}, "percent_of_heat_by_branch": {"1": 18, "2": 25, "3": 21, "4": 4, "5": 2, "6": 3, "7 to 60": 27}, "modes_that_carry_the_most_heat": [{"branch": 3, "at": "q = (1/5, 0, 0)", "equivalent_wavevectors": 2, "frequency_cm-1": 40, "speed_km_per_s": 5.9, "lifetime_ps": 15, "percent_of_heat": 3.7}, {"branch": 3, "at": "q = (0, 1/13, 0)", "equivalent_wavevectors": 2, "frequency_cm-1": 40, "speed_km_per_s": 5.8, "lifetime_ps": 12, "percent_of_heat": 3.2}, {"branch": 3, "at": "q = (0, 0, 1/5)", "equivalent_wavevectors": 2, "frequency_cm-1": 38, "speed_km_per_s": 6.0, "lifetime_ps": 12, "percent_of_heat": 2.9}, {"branch": 2, "at": "q = (0, 0, 1/5)", "equivalent_wavevectors": 2, "frequency_cm-1": 21, "speed_km_per_s": 3.3, "lifetime_ps": 38, "percent_of_heat": 2.8}, {"branch": 2, "at": "q = (1/5, 1/13, 0)", "equivalent_wavevectors": 4, "frequency_cm-1": 33, "speed_km_per_s": 3.4, "lifetime_ps": 15, "percent_of_heat": 2.1}, {"branch": 3, "at": "q = (1/5, 1/13, 0)", "equivalent_wavevectors": 4, "frequency_cm-1": 53, "speed_km_per_s": 5.4, "lifetime_ps": 5.9, "percent_of_heat": 2.1}, {"branch": 2, "at": "q = (1/5, 0, 0)", "equivalent_wavevectors": 2, "frequency_cm-1": 21, "speed_km_per_s": 3.2, "lifetime_ps": 28, "percent_of_heat": 2.0}, {"branch": 2, "at": "q = (0, 1/13, 1/5)", "equivalent_wavevectors": 4, "frequency_cm-1": 32, "speed_km_per_s": 3.4, "lifetime_ps": 14, "percent_of_heat": 2.0}], "heat_capacity_weighted_anharmonic_linewidth_percent_of_frequency": 3.7, "cubic_forces_at_classical_thermal_displacements_percent_of_harmonic": 23, "four_phonon_percent_of_heat_carrying_phonons_scattering": 8, "tunnelling_percent_of_conductivity": 20}, "structure": {"cell": {"a": 10.799, "b": 3.874, "c": 11.169, "beta": 108.26}, "sites": [["Y", "2e", 0.0471, 0.25, 0.1974], ["Y", "2e", 0.4388, 0.25, 0.3343], ["Y", "2e", 0.6845, 0.25, 0.0089], ["Sc", "2e", 0.1538, 0.25, 0.5825], ["S", "2e", 0.1107, 0.25, 0.9585], ["S", "2e", 0.3858, 0.25, 0.56], ["S", "2e", 0.4787, 0.25, 0.1131], ["S", "2e", 0.7447, 0.25, 0.7752], ["S", "2e", 0.8099, 0.25, 0.2633], ["S", "2e", 0.92, 0.25, 0.5908]], "relaxed_in": "r²SCAN", "starting_structure": "a guess, made by putting other elements into another crystal's structure, and relaxing or resizing it with learned potentials"}, "ground_state": {"method": "r²SCAN", "program": "dft", "energy_above_hull_meV_per_atom": 12, "magnetic_order": "none"}, "notes_on_the_results": {"notes": ["The conductivity would be 7% higher without four-phonon scattering, and unchanged in the relaxation-time approximation.", "Our own correction for the longest sound waves, which phono3py's mesh samples poorly, gives 12% of the conductivity.", "The grains' walls are taken to scatter every phonon. The conductivity in grains includes 0.38 W/(m K) of tunnelling, which was calculated again with the walls' scattering added to the modes' widths. The values by axis within one grain include tunnelling.", "Tunnelling isn't calculated again for the mean values without four-phonon scattering and with one isotope of each element, but is held at 0.37 W/(m K).", "By the fitted force constants, the lowest optical mode at Γ is 62 cm⁻¹, moving the atoms mostly along b, with 44% of its kinetic energy on S (17% on S6 and 16% on S5), 30% on Sc and 26% on Y (21% on Y3); and the lowest mode of the waves that double the cell, at q = (0, 0, 1/2), is 41 cm⁻¹, moving the atoms mostly along b, with 68% of its kinetic energy on Y (40% on Y3 and 19% on Y1) and 31% on S (14% on S3). A mode can be low because its atoms are heavy, so these shares needn't show which atom is held most loosely.", "A separate calculation of its harmonic spectrum, by frozen waves, found no imaginary mode at its own wavevectors."]}, "run_times": {"this_property": ["Drawing of randomly displaced supercells: 2 s on 4 vCPUs (AMD EPYC).", "r²SCAN single point, 74 runs: from 7 s (60 atoms, 2×2×2 k-mesh) to 62 s (100 atoms, 12 k-points) on 16 vCPUs, summing to 27 min.", "r²SCAN DFPT permittivity and Born charges with their ground state (20 atoms, 48 k-points, further k-points of its own for the field's response): 59 s on 16 vCPUs (AMD EPYC).", "phono3py and FourPhonon, phonon Boltzmann transport with three-phonon scattering and randomly sampled four-phonon processes, after a fit of force constants to given forces (20 atoms, 325 three-phonon q-points): 7.3 min on 16 vCPUs (AMD EPYC).", "Together these used 9.3 vCPU-hours."]}}